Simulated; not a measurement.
{"formula": "Cs2AgCmBr6", "space_group": "Fm-3m", "property": "effective masses", "method": {"name": "r²SCAN+rVV10 without spin–orbit coupling or phonons, as the bare bands' conductivity masses, averaged over each edge's carriers at 300 K", "program": "The DFT code and BoltzTraP2 26.3.1", "known_error": "We have no test on magnets or on bands as narrow as its electrons', whose masses depend strongly on the functional, and whose real carriers often hop as small polarons."}, "notes": ["The distance to the next band is the least at one k-point, among the states within 0.1 eV of the edge.", "The masses are averaged over magnetic domains.", "The moments are held in their order, which a real crystal may have lost at 300 K. Another order, even of nearly the same energy, can halve or double a heavy mass.", "Values are capped at 50 mₑ. A heavier mass is only rough, and the interpolation's noise can make it far too light.", "In reality an actinide's 5f bands are much changed by spin–orbit coupling and by correlation, which are left out, so the figures for any edge that is made of them are only a rough guide.", "The remaining notes are on the crystal's structure and ground state.", "Nearly all the compounds of Cm from which the hull is built are copies of like elements' compounds, so a missing competing phase is likelier than usual.", "The gap of a halide in r²SCAN+rVV10 is typically 25 to 35% too narrow, by our tests.", "With spin–orbit coupling a gap in r²SCAN+rVV10 is usually too narrow, so it needn't be nearer the real one than the gap without.", "r²SCAN+rVV10 can choose the wrong magnetic order, or give one to a crystal that really has none."], "caution": "Some of these results are doubtful; see the notes after them.", "values": {"electron_mass_mₑ": "over 50", "electron_density_of_states_mass_mₑ": 22, "effective_density_of_conduction_states_at_300_K_per_cm3": 2.5e+21, "distance_to_the_next_conduction_band_of_its_spin_eV": 0.12, "hole_mass_mₑ": 0.64, "hole_density_of_states_mass_mₑ": 2.0, "effective_density_of_valence_states_at_300_K_per_cm3": 7.2e+19, "distance_to_the_next_valence_band_of_its_spin_eV": 0.0}, "structure": {"cell": {"a": 11.26}, "sites": [["Cs", "8c", 0.25, 0.25, 0.25], ["Ag", "4a", 0, 0, 0], ["Cm", "4b", 0.5, 0.5, 0.5], ["Br", "24e", 0.2491, 0, 0]], "relaxed_in": "r²SCAN+rVV10", "starting_structure": "a guess, made by putting other elements into another crystal's structure, with its cell estimated from like compounds, by learned potentials and a fit to DFT's volumes"}, "ground_state": {"method": "r²SCAN+rVV10", "program": "dft", "energy_above_hull_meV_per_atom": 3, "magnetic_order": "antiferromagnetic", "kind_of_order_is_decided_in_this_method": false}, "notes_on_the_results": {"notes": ["Electrons: 2400 mₑ in all directions. Their density-of-states mass, with all bands and valleys, is 21.7 mₑ. At the edge's own wavevector, the next band of its spin lies 0.14 eV higher. Among the states within 0.1 eV of the edge, that vertical distance falls to about 0.12 eV.", "HSE06 puts a band edge in another valley, so the masses may differ from these.", "The magnetic cell is twice as large as the crystal's primitive cell. That folds the bands, so the next band can be the same one, brought from another wavevector.", "The remaining notes are on the crystal's structure and ground state.", "The magnetic order is undecided, since the lowest states are too close to rank with confidence. The spins lie 8.0 Å or more apart and hardly couple, so they would be paramagnetic at all but the lowest temperatures."]}, "run_times": {"this_property": ["r²SCAN+rVV10 single point with band energies, 6 runs (20 atoms, 64 k-points, spin-polarised): from 52 s (bands at 16 k-points) to 7.2 min (bands at 264 k-points) on 16 vCPUs, summing to 23 min.", "BoltzTraP2, band interpolation and Boltzmann transport (20 atoms, 22 bands, 578 irreducible k-points): 7 s on 4 vCPUs (AMD EPYC).", "Together these used 6.1 vCPU-hours."]}}